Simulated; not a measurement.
{"material": "P4₂/mnm SnO₂(110) on Fm-3m CdO(100)", "family": "junctions of semiconductors and insulators", "design": {"substrate": "CdO", "film": "SnO2", "fit": 1}, "method": "One abrupt interface between two stoichiometric slabs in vacuum, at 0 K, with the film strained to the substrate. Indices are on the axes of each space group's standard setting. Each crystal was relaxed beforehand in r²SCAN+rVV10 in VASP. The learned potential PET-MAD ranked its faces and endings, and with D3 chose the arrangement, and but for magnetic metals and some other magnets set the film's thinning and inner displacements and each slab's far face, which DFT holds as they are. r²SCAN+rVV10 in our DFT code (PAW, 480 eV, dipole correction) relaxed up to 6 Å on each side of the interface, and the same atoms of each slab alone, for up to three pairs of endings. The values are those of the pair with the highest work of separation less the cost of its two cuts, which is the potential's less what the bare slabs gain in DFT. Band edges are those of the unstrained bulk crystals in HSE06, plus any spin–orbit shift from r²SCAN in VASP, lined up by the atoms' potentials in each slab's middle, and followed to the interface along any field there.", "check_against_measurements": {"summary": "The valence offsets were compared with published measurements on 103 pairs, whatever face was measured, and the conduction offsets on 40, many of them derived from measured gaps. They were 0.91 and 0.93 eV off (root mean square). Half of the valence offsets were within 0.38 eV, but 19 missed by over 1 eV, and the worst by 3.9 eV. Sorted afterwards, those with a face that is said to be made neutral by a partly filled plane, or with a warning of a field, did no better than predicting no change, and those with a gap of over 6 eV were about 1.2 eV off. The work and the dipole are unchecked. About a fifth of the library was added after this comparison: most of its magnets, ordered alloys and semimetals, every crystal of over 24 atoms, and those with Pr, Nd or a noble gas.", "properties": {"valence offset": {"bar": "missed, with a mean error in a change of 0.92 eV, against a bar of 0.35 and 1.76 for predicting no change", "least_change_taken_as_resolved": "0.95 eV"}, "conduction offset": {"bar": "missed, with a mean error in a change of 0.70 eV, against a bar of 0.35 and 1.42 for predicting no change", "least_change_taken_as_resolved": "0.95 eV"}}}, "known_limit": "Our DFT code often warns that a k-mesh, which is shifted off Γ, lacks the crystal's symmetry. For 107 bulk crystals with that warning, the HSE06 gaps were within 0.1 eV of VASP's. Its effect on the slabs is untested.", "warnings": ["Nothing tests how far the two crystals would react in time, or whether this interface could be grown. Other faces, endings or oxygen contents can give very different values."], "caution": "Some of these results are doubtful; see the notes after them.", "substrate": {"formula": "CdO", "space_group": "Fm-3m", "lattice_lengths_A": [4.706, 4.706, 4.706], "face": "(100)", "cells_in_the_ending": 1, "outer_planes_before_relaxing": "CdO, CdO at 2.4 Å", "on_the_relaxed_bare_face": "each element's outermost atom lies at a depth of 0.0 Å for O and 0.0 Å for Cd", "hse06_gap_eV": 0.88, "r2scan_rvv10_gap_without_spin_orbit_coupling_eV": 0.06, "spin_orbit_coupling_included": true, "bare_ionisation_energy_eV": 5.72, "bare_electron_affinity_eV": 4.84}, "film": {"formula": "SnO2", "space_group": "P4_2/mnm", "lattice_lengths_A": [4.752, 4.752, 3.205], "face": "(110)", "cells_in_the_ending": 1, "outer_planes_before_relaxing": "O, Sn₂O₂ at 1.3 Å, O at 2.6 Å", "on_the_relaxed_bare_face": "each element's outermost atom lies at a depth of 0.0 Å for O and 1.1 Å for Sn", "note": "The lattice lengths are the unstrained crystal's, and the bare levels the strained film's.", "hse06_gap_eV": 2.85, "r2scan_rvv10_gap_without_spin_orbit_coupling_eV": 1.75, "spin_orbit_coupling_included": true, "bare_ionisation_energy_eV": 8.94, "bare_electron_affinity_eV": 6.09}, "fit": "1 cell of SnO₂(110) on 2 of CdO(100), with [001] along [011], in 22.1 Å² and 76 atoms; the film is strained by +3.8% and −1.0% in the plane and −1.1% along its normal", "values": {"valence_offset_eV": -0.03, "conduction_offset_eV": 1.95, "work_of_separation_J_per_m2": 1.72, "shortest_distance_across_A": 2.06, "interface_dipole_eV": 3.19, "alignment": "between types I and II, as the two valence edges are nearly level"}, "standard_errors": {"valence_offset_eV": 0.2, "conduction_offset_eV": 0.2, "interface_dipole_eV": 0.2}, "definitions": {"valence_offset_eV": "The film's valence edge less the substrate's.", "conduction_offset_eV": "The film's conduction edge less the substrate's.", "work_of_separation_J_per_m2": "The energy to part the interface into two relaxed slabs, with the film still strained.", "shortest_distance_across_A": "The shortest distance between an atom of the substrate and one of the film.", "interface_dipole_eV": "How far joining raises the film's levels against the substrate's, from where a common vacuum level puts them.", "standard_errors": "Rough allowances for tied endings, a field in a slab, charge in r²SCAN's bands or a semimetal's gap on the k-mesh. They aren't statistical, and leave out the method's own error."}, "search": ["the learned potential PET-MAD, with D3's dispersion, relaxed 32 placings, and has a work of separation of 1.57 J/m² for this one", "CdO ends, before relaxing and in one cell of its face, in CdO, CdO at 2.4 Å", "SnO₂ ends, before relaxing and in one cell of its face, in O, Sn₂O₂ at 1.3 Å, O at 2.6 Å"], "other_endings": [], "bonding": "shortest distance across 2.06 Å (Sn–O, the film's atom first); contacts within 1.17 times their covalent radii and 0.7 Å of both atoms' shortest: Sn–O 4.5 per nm² at 2.06 Å, O–Cd 9.0 per nm² at 2.31 Å", "structure": {"cell_A": [[3.327, 0.0, 0.0], [0.0, 6.655, 0.0], [0.0, 0.0, 56.0]], "symbols": "Cd O Cd O Cd O Cd O Cd O Cd O Cd O Cd O Cd O Cd O Cd O Cd O Cd O Cd O Cd O Cd O Cd O Cd O Cd O Cd O O Sn Sn O O O O Sn Sn O O O O Sn Sn O O O O Sn Sn O O O O Sn Sn O O O O Sn Sn O O O", "substrate_atoms": 40, "positions_from_the_learned_potential_A": [[1.66, 1.66, 6.91], [3.33, 6.65, 6.9], [3.32, 6.65, 9.24], [1.66, 1.66, 9.25], [1.66, 1.66, 11.58], [0.0, 0.0, 11.58], [0.0, 0.0, 13.93], [1.66, 1.66, 13.93], [1.66, 1.66, 16.28], [0.0, 0.0, 16.28], [0.0, 0.0, 18.63], [1.66, 1.66, 18.63], [1.66, 1.66, 20.99], [0.0, 0.0, 20.99], [0.0, 0.0, 23.34], [1.66, 1.66, 23.34], [1.66, 1.66, 25.67], [3.32, 0.1, 25.73], [0.02, 6.47, 28.19], [2.94, 1.67, 29.09], [1.66, 4.99, 6.91], [3.33, 3.33, 6.9], [3.32, 3.33, 9.24], [1.66, 4.99, 9.25], [1.66, 4.99, 11.58], [0.0, 3.33, 11.58], [0.0, 3.33, 13.93], [1.66, 4.99, 13.93], [1.66, 4.99, 16.28], [0.0, 3.33, 16.28], [0.0, 3.33, 18.63], [1.66, 4.99, 18.63], [1.66, 4.99, 20.99], [0.0, 3.33, 20.99], [0.0, 3.33, 23.34], [1.66, 4.99, 23.34], [1.66, 4.99, 25.6], [3.32, 3.23, 25.73], [0.02, 3.52, 28.19], [1.62, 4.99, 27.73], [3.09, 1.67, 49.1], [3.09, 4.99, 47.7], [1.43, 1.66, 47.97], [1.43, 6.22, 47.95], [1.43, 3.76, 47.95], [3.09, 1.66, 46.53], [3.09, 4.99, 45.71], [3.09, 1.66, 44.5], [1.43, 4.99, 44.41], [1.43, 2.96, 44.45], [1.43, 0.37, 44.45], [3.09, 4.99, 43.19], [3.09, 1.67, 42.43], [3.09, 4.99, 41.15], [1.43, 1.67, 41.15], [1.43, 6.27, 41.15], [1.43, 3.71, 41.14], [3.09, 1.67, 39.86], [3.09, 4.99, 39.11], [3.09, 1.67, 37.82], [1.43, 4.99, 37.82], [1.43, 2.95, 37.82], [1.43, 0.39, 37.82], [3.09, 4.99, 36.54], [3.09, 1.67, 35.78], [3.09, 4.99, 34.52], [1.43, 1.66, 34.49], [1.43, 6.28, 34.52], [1.43, 3.71, 34.52], [3.09, 1.67, 33.2], [3.11, 4.99, 32.52], [3.08, 1.66, 31.13], [1.46, 4.99, 31.24], [1.42, 2.95, 31.16], [1.42, 0.38, 31.16], [3.15, 4.99, 29.98]], "relaxed_positions_A": [[1.66, 1.66, 6.91], [3.33, 6.65, 6.9], [3.32, 6.65, 9.24], [1.66, 1.66, 9.25], [1.66, 1.66, 11.58], [0.0, 0.0, 11.58], [0.0, 0.0, 13.93], [1.66, 1.66, 13.93], [1.66, 1.66, 16.28], [0.0, 0.0, 16.28], [0.0, 0.0, 18.63], [1.66, 1.66, 18.63], [1.66, 1.66, 20.99], [0.0, 0.0, 20.99], [0.0, 0.0, 23.34], [1.66, 1.66, 23.34], [1.66, 1.66, 25.68], [3.33, 0.09, 25.71], [0.04, 6.47, 28.2], [2.93, 1.66, 29.08], [1.66, 4.99, 6.91], [3.33, 3.33, 6.9], [3.32, 3.33, 9.24], [1.66, 4.99, 9.25], [1.66, 4.99, 11.58], [0.0, 3.33, 11.58], [0.0, 3.33, 13.93], [1.66, 4.99, 13.93], [1.66, 4.99, 16.28], [0.0, 3.33, 16.28], [0.0, 3.33, 18.63], [1.66, 4.99, 18.63], [1.66, 4.99, 20.99], [0.0, 3.33, 20.99], [0.0, 3.33, 23.34], [1.66, 4.99, 23.34], [1.67, 4.99, 25.6], [3.33, 3.23, 25.71], [0.04, 3.52, 28.2], [1.63, 4.99, 27.72], [3.08, 1.67, 49.09], [3.08, 4.99, 47.69], [1.42, 1.66, 47.97], [1.42, 6.21, 47.95], [1.42, 3.76, 47.94], [3.09, 1.66, 46.52], [3.09, 4.99, 45.71], [3.08, 1.66, 44.5], [1.42, 4.99, 44.41], [1.42, 2.96, 44.45], [1.42, 0.37, 44.45], [3.09, 4.99, 43.18], [3.09, 1.67, 42.42], [3.09, 4.99, 41.14], [1.42, 1.66, 41.14], [1.42, 6.27, 41.14], [1.42, 3.71, 41.14], [3.09, 1.66, 39.86], [3.09, 4.99, 39.1], [3.09, 1.66, 37.82], [1.42, 4.99, 37.82], [1.42, 2.94, 37.82], [1.42, 0.38, 37.82], [3.09, 4.99, 36.53], [3.09, 1.67, 35.78], [3.09, 4.99, 34.52], [1.42, 1.66, 34.48], [1.42, 6.28, 34.51], [1.42, 3.7, 34.51], [3.08, 1.66, 33.19], [3.1, 4.99, 32.51], [3.07, 1.66, 31.13], [1.46, 4.99, 31.23], [1.41, 2.95, 31.15], [1.41, 0.38, 31.15], [3.14, 4.99, 29.97]], "largest_force_eV_per_A": 0.065}, "notes_on_the_results": {"warnings": ["r²SCAN all but closes CdO's gap, so its edges are less sure.", "In r²SCAN's narrower gaps the two crystals' bands overlap, so charge that passes between them may make the offsets too small.", "The joined cell has rearranged, moving an atom of O in CdO by 1.6 Å, and another search could end elsewhere.", "The crystals have begun to react or mix, and the values include that. These atoms have lost at least half of their shortest bonds to their own crystal, and are bonded to the other: 1 O of CdO (from Cd to Sn)."]}, "run_times": ["structure search with the learned potential PET-MAD and D3 (76 atoms): 184 s on 16 vCPUs (AMD EPYC).", "r²SCAN+rVV10 potentials and edges of a bulk crystal in our DFT code, 2 runs (2 to 6 atoms): 6 s each on 16 vCPUs (AMD EPYC, Intel Xeon).", "HSE06 band edges of a bulk crystal in our DFT code, 2 runs (2 to 6 atoms): 5 s each on 16 vCPUs (AMD EPYC).", "r²SCAN+rVV10 relaxation of a slab in our DFT code, 3 runs (36 to 76 atoms): 71 to 357 s each on 16 vCPUs (Intel Xeon).", "r²SCAN+rVV10 single point of a slab in our DFT code, 3 runs (36 to 76 atoms): 25 to 85 s each on 16 vCPUs (Intel Xeon)."]}